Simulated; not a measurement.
{"series": "Si adsorbed at steps", "what_changes": "the surface and its step", "about": "These values are gathered from the members' own records, and the series may have further members that aren't given here. A pair of members is compared in the methods that have both. The methods disagree on it if two put it in opposite orders, each by more than any stated margin, and it's otherwise too close to tell if one is within that margin. Signs are counted likewise. A percentage is null where the mean size is within the margin. Agreement between methods doesn't show that they're right.", "quantities": [{"quantity": "the binding to the step, in eV", "methods_and_checks": ["Single points in VASP on PBEsol's structures, each stretched to the method's own bulk lattice, at 0 K and with no reconstruction. The method missed our check of whether guests gather at steps: r²SCAN+rVV10 matched 27 of 29 observations on our usual k-mesh, but so does always guessing steps. The cell's size is the largest numerical error that we found. In PBEsol tests of guests on Cu, Mo and Ru, terraces about 1.5 times as wide moved the binding by 0.01 to 0.12 eV, which is 5 to 40% of those over 0.1 eV."], "members": [{"member": "the A step (close-packed, with a square microfacet) on Cu(111)", "r²SCAN+rVV10": 1.05, "PBEsol": 1.05, "RPBE": 0.89}, {"member": "the A step (close-packed, with a square microfacet) on Ru(0001)", "r²SCAN+rVV10": 1.17, "PBEsol": 1.21, "RPBE": 1.05}, {"member": "the B step (close-packed, with a triangular microfacet) on Cu(111)", "r²SCAN+rVV10": 0.9, "PBEsol": 0.91, "RPBE": 0.75}, {"member": "the B step (close-packed, with a triangular microfacet) on Ru(0001)", "r²SCAN+rVV10": 0.74, "PBEsol": 0.83, "RPBE": 0.68}, {"member": "the step along [011] on Cu(100)", "r²SCAN+rVV10": 0.36, "PBEsol": 0.38, "RPBE": 0.29}, {"member": "the step along [1-11] on Mo(110)", "r²SCAN+rVV10": 0.79, "PBEsol": 0.81, "RPBE": 0.69}], "agreement": {"margin": 0.05, "all methods": {"on_each_member's_sign": {"agree": 6, "disagree": 0}, "on_each_pair's_order": {"agree": 14, "disagree": 0, "too_close_to_tell": 1}}, "PBEsol against r²SCAN+rVV10": {"on_each_member's_sign": {"agree": 6, "disagree": 0}, "on_each_pair's_order": {"agree": 14, "disagree": 0, "too_close_to_tell": 1}, "mean_difference": 0.03, "mean_absolute_difference_as_percent_of_the_mean_size": 3.6, "mean_absolute_difference_in_changes_between_members_as_percent_of_their_mean_size": 10.6}, "RPBE against r²SCAN+rVV10": {"on_each_member's_sign": {"agree": 6, "disagree": 0}, "on_each_pair's_order": {"agree": 14, "disagree": 0, "too_close_to_tell": 1}, "mean_difference": -0.11, "mean_absolute_difference_as_percent_of_the_mean_size": 13.2, "mean_absolute_difference_in_changes_between_members_as_percent_of_their_mean_size": 14.9}}}]}